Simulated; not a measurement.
{"formula": "LaGdO3", "space_group": "Pnma", "property": "magnetic ordering temperature, exchange couplings and magnons", "method": {"name": "r²SCAN fit to collinear orders' energies, with a classical Monte Carlo", "program": "The DFT code and UppASD 6.0.2", "known_error": "Our tests had too few crystals with such spins to give its error."}, "notes": ["These values belong to the calculated collinear order, which may well not be the real one, and another order would have others.", "The couplings are from the energies of collinear orders, with the relaxed crystal held. 15 runs were made, in cells of up to 40 atoms. The k-meshes have 16 to 36 points.", "The magnons are from linear spin-wave theory without anisotropy.", "The Curie–Weiss temperature is much rougher than an ordering temperature, and can have the wrong sign where couplings compete.", "A coupling's neighbours are the number of such pairs that an atom of its first site has, on average.", "With the same couplings, quantum spins S would have mean-field and Curie–Weiss temperatures (S + 1)/S times as large as these classical ones.", "The model leaves out the spins' dipolar energy, which matters where they order at a few kelvin.", "The remaining notes are on the crystal's structure and ground state.", "The gap in r²SCAN is typically 20 to 30% too narrow, by our tests.", "r²SCAN can choose the wrong magnetic order, or give one to a crystal that really has none."], "caution": "The crystal's structure or ground state is in some doubt; see the notes after the results.", "structure": {"cell": {"a": 6.151, "b": 8.641, "c": 5.938}, "sites": [["La", "4c", 0.0491, 0.25, 0.484], ["Gd", "4a", 0, 0, 0], ["O", "4c", 0.4336, 0.25, 0.6365], ["O", "8d", 0.1914, 0.5727, 0.6894]], "relaxed_in": "r²SCAN", "starting_structure": "a guess, made by putting other elements into another crystal's structure, and relaxing or resizing it with learned potentials"}, "values": {"neel_temperature_K": 2.6, "mean_field_temperature_K": 3.8, "curie_weiss_temperature_K": -4.1, "model_keeps_the_order": true, "magnon_bandwidth_meV": 0.28, "fastest_magnon_speed_km_per_s": 0.12, "slowest_magnon_speed_km_per_s": 0.08, "mean_spins_with_what_they_induce_μB": {"Gd": 7.0}, "chief_couplings": [{"pair": "Gd–Gd", "distance_Å": 4.27, "neighbours": 4, "spins": "opposed", "J_meV": -0.2}, {"pair": "Gd–Gd", "distance_Å": 4.32, "neighbours": 2, "spins": "opposed", "J_meV": -0.11}, {"pair": "Gd–Gd", "distance_Å": 5.94, "neighbours": 2, "spins": "parallel", "J_meV": -0.01}, {"pair": "Gd–Gd", "distance_Å": 6.08, "neighbours": 4, "spins": "parallel", "J_meV": 0.0}, {"pair": "Gd–Gd", "distance_Å": 6.15, "neighbours": 2, "spins": "parallel", "J_meV": 0.0}, {"pair": "Gd–Gd", "distance_Å": 7.34, "neighbours": 4, "spins": "opposed", "J_meV": 0.0}]}, "ground_state": {"method": "r²SCAN", "program": "dft", "energy_above_hull_meV_per_atom": 36, "magnetic_order": "antiferromagnetic", "kind_of_order_is_decided_in_this_method": false}, "notes_on_the_results": {"notes": ["They are fitted to E = −Σ J e·e over pairs of unit vectors, so a positive J favours parallel spins. There are 7 couplings, out to 7.3 Å, which take in those of longer bonds. Of the couplings, 1 is too small to tell from none, and taken as none. The fit misses the energies by 0.00 meV per spin, where those energies span 1.0 meV per spin.", "All of one atom's couplings add up to: Gd +0.97 meV. In such a sum each counts as positive where it favours this order. In the model, parallel spins lie 1.0 meV per spin above this order, with the structure held.", "In the model this order is stable against every small turn, so no spiral, canting or other order lies lower.", "The remaining notes are on the crystal's structure and ground state.", "Another structure of this formula, one built by analogy with a form of GdErO₃, in space group C2, lies 19 meV per atom below the crystal.", "The magnetic order is undecided, since the lowest states are too close to rank with confidence.", "The gap depends on the order: in r²SCAN and on the same k-points, another state, with a net moment of 3.5 μB per formula unit, has a gap that is 0.27 eV narrower."]}, "run_times": {"this_property": ["r²SCAN single point, 4 runs (20 atoms, 36 k-points, spin-polarised): 21 to 24 s each on 4 vCPUs (AMD EPYC), summing to 91 s.", "r²SCAN single point, 11 runs (40 atoms, spin-polarised): from 13 s (3×3×3 k-mesh) to 23 s (16 k-points) on 16 vCPUs (AMD EPYC), summing to 3.1 min.", "UppASD, classical Heisenberg Monte Carlo temperature scan with the model's ground state and spin waves (4 spins and 36 couplings per cell, supercells of some thousands of spins): 17 s on 16 vCPUs (Intel Xeon).", "Together these used 60 vCPU-minutes."]}}